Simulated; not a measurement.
{"formula": "FrCeCdSe3", "space_group": "Cmcm", "property": "effective masses", "method": {"name": "r²SCAN+rVV10 without spin–orbit coupling or phonons, as the bare bands' conductivity masses, averaged over each edge's carriers at 300 K", "program": "The DFT code and BoltzTraP2 26.3.1"}, "notes": ["A carrier's mass is the harmonic mean over directions.", "The distance to the next band is the least at one k-point, among the states within 0.1 eV of the edge.", "Spin–orbit coupling on its heavy atoms can change the masses markedly.", "The moments are held in their order, which a real crystal may have lost at 300 K. Another order, even of nearly the same energy, can halve or double a heavy mass.", "Values are capped at 50 mₑ. A heavier mass is only rough, and the interpolation's noise can make it far too light.", "The remaining notes are on the crystal's structure and ground state.", "Nearly all the compounds of Fr from which the hull is built are copies of like elements' compounds, so a missing competing phase is likelier than usual.", "r²SCAN leaves the 4f electron of trivalent Ce at the Fermi level, which can make an insulator a metal. A partly filled 4f shell has several states in r²SCAN, and a calculation can end in one that is up to 0.1 eV per atom above the lowest.", "r²SCAN+rVV10 can choose the wrong magnetic order, or give one to a crystal that really has none."], "caution": "Some of these results are doubtful; see the notes after them.", "values": {"electron_mass_mₑ": 23, "electron_masses_by_direction_mₑ": {"along a": 12, "along c": 25, "along b": "over 50"}, "electron_density_of_states_mass_mₑ": 24, "effective_density_of_conduction_states_at_300_K_per_cm3": 2.9e+21, "distance_to_the_next_conduction_band_of_its_spin_eV": 0.0, "hole_mass_mₑ": "over 50", "hole_masses_by_direction_mₑ": {"along a": "over 50", "along c": "over 50", "along b": "over 50"}, "hole_density_of_states_mass_mₑ": 29, "effective_density_of_valence_states_at_300_K_per_cm3": 4e+21, "distance_to_the_next_valence_band_of_its_spin_eV": 0.0}, "structure": {"cell": {"a": 4.401, "b": 16.034, "c": 11.435}, "sites": [["Fr", "4c", 0, 0.258, 0.25], ["Ce", "4a", 0, 0, 0], ["Cd", "4c", 0, 0.5408, 0.25], ["Se", "4c", 0, 0.9421, 0.25], ["Se", "8f", 0, 0.3786, 0.5518]], "relaxed_in": "r²SCAN+rVV10", "starting_structure": "a guess, made by putting other elements into another crystal's structure, with its cell estimated from like compounds, by learned potentials and a fit to DFT's volumes"}, "ground_state": {"method": "r²SCAN+rVV10", "program": "dft", "energy_above_hull_meV_per_atom": 0, "magnetic_order": "antiferromagnetic"}, "notes_on_the_results": {"notes": ["Electrons: 11.8 mₑ along a, 25.0 along c and over 140 along b, with a harmonic mean of 22.8. Their density-of-states mass, with all bands and valleys, is 23.7 mₑ. Two bands of one spin meet at the edge, to within 5 meV.", "Holes: 360 mₑ along a, 510 along c and 3300 along b, with a harmonic mean of 590. Their density-of-states mass, with all bands and valleys, is 29.5 mₑ. At the edge's own wavevector, the next band of its spin lies 0.01 eV lower. Among the states within 0.1 eV of the edge, that vertical distance falls to zero.", "The gap of these bands, 1.09 eV, is well under HSE06's, 3.00, so their edges may be other states than the real ones, or have other shapes.", "The conduction band may be cerium's 4f, which r²SCAN misplaces.", "The magnetic cell is twice as large as the crystal's primitive cell. That folds the bands, so the next band can be the same one, brought from another wavevector.", "A check of the slopes at some points suggests that the interpolation makes the electrons about 12% too heavy.", "The remaining notes are on the crystal's structure and ground state.", "Beside the open 4f shell of trivalent Ce, the gap in r²SCAN+rVV10 usually opens at the 4f levels, and one of this size was typically a third of HSE06's in our tests."], "on_the_method": {"known_error": "We have no test on magnets or on bands as narrow as its electrons' and holes', whose masses depend strongly on the functional, and whose real carriers often hop as small polarons."}}, "run_times": {"this_property": ["r²SCAN+rVV10 single point with band energies, 7 runs (24 atoms, 72 k-points, spin-polarised): from 1.9 min (bands at 26 k-points) to 9.6 min (bands at 320 k-points) on 16 vCPUs (Intel Xeon), summing to 38 min.", "BoltzTraP2, band interpolation and Boltzmann transport (24 atoms, 18 bands, 329 irreducible k-points): 12 s on 4 vCPUs (Intel Xeon).", "Together these used 10 vCPU-hours."]}}